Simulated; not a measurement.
{"series": "Al clusters on monolayer 1T-HfS₂", "what_changes": "the number of atoms", "about": "These values are gathered from the members' own records, and the series may have further members that aren't given here. A pair of members is compared in the methods that have both. The methods disagree on it if two put it in opposite orders, each by more than any stated margin, and it's otherwise too close to tell if one is within that margin. Signs are counted likewise. A percentage is null where the mean size is within the margin. Agreement between methods doesn't show that they're right.", "quantities": [{"quantity": "heaped less flat, for the whole cluster (positive if flat is lower), in eV", "methods_and_checks": ["Slab DFT in our DFT code, on the lowest flat and heaped clusters that a search with learned potentials and DFT found. Each semilocal method relaxed those, and any hybrid's or VASP's values are single points. A positive binding is a gain. One that breaks or much stretches a bond of the slab counts as reacted, and is used only where no other was found, or where most clusters react. A cluster is heaped if an atom sits on top of others, or stands over 1.2 Å above one and clearly further from the slab, so an upright one counts. Any other is called flat, and can be tilted, puckered or even three-dimensional. Either may be a saddle. This method missed our own marks against measurements. In r²SCAN+rVV10, dimers' binding on metals had a median error of 47% (0.09 eV; always guessing the measured median gives 34%), too strong in 6 of 14, with the right sign in 10 of 11 changes over 0.1 eV. Lone atoms' binding, nearly all on metals, had a median error of 26% (0.53 eV; always guessing the measured median gives 15%), too strong in 21 of 26, with the right sign in 48 of 62 changes over 0.1 eV. Whether the flat cluster of six is the lower gave the observed wetting in 50 of 59 pairs, and wrongly said 'wets' in 9 and 'does not wet' in 0, while guessing that metals alone are wetted gets 50. No nitride, silica or passivated face was among these. The search can miss a form's lowest cluster, and the slab, its mesh or a sheet's cell can be too small. A search of twice the effort from another seed, on 25 random pairs whose surface mostly stays intact, ended over 0.1 eV lower for 8 of 129 structures and as much higher for 1 (by at most 1.2 eV, or 11% of that one's binding against free atoms). It found 6 forms that the first hadn't, and missed 3. With a denser mesh (and a metal one layer thicker) or a wider sheet, the binding per atom of 12 clusters of four against free atoms moved by at most 0.09 eV (2%). Heaped less flat moved by at most 0.11 eV (10% of its mean size), but for one case whose new search missed the lowest heap, by 2.0 eV."], "members": [{"member": "2 atoms", "note": "Its own record lists doubts.", "r²SCAN+rVV10": 0.54, "PBEsol": 0.81, "HSE06+D3(BJ)": 0.56}, {"member": "3 atoms", "note": "Its flat form's atoms differ in height by 1.1 Å, so that form isn't a level layer. Its own record lists doubts.", "r²SCAN+rVV10": 0.33, "PBEsol": 0.39}, {"member": "4 atoms", "note": "Its flat form's atoms differ in height by 1.0 Å, so that form isn't a level layer. Its own record lists doubts.", "r²SCAN+rVV10": -0.14, "PBEsol": -0.18, "rev-vdW-DF2": -0.03, "HSE06+D3(BJ)": -0.18}, {"member": "5 atoms", "note": "Its own record lists doubts.", "r²SCAN+rVV10": -0.02, "PBEsol": -0.13, "rev-vdW-DF2": 0.13}, {"member": "6 atoms", "note": "Its own record lists doubts.", "r²SCAN+rVV10": -0.06, "PBEsol": -0.21, "rev-vdW-DF2": 0.03, "HSE06+D3(BJ)": 0.2}], "agreement": {"margin": 0.05, "all methods": {"on_each_member's_sign": {"agree": 2, "disagree": 2, "too_close_to_tell": 1}, "on_each_pair's_order": {"agree": 7, "disagree": 0, "too_close_to_tell": 3}}, "PBEsol against r²SCAN+rVV10": {"on_each_member's_sign": {"agree": 4, "disagree": 0, "too_close_to_tell": 1}, "on_each_pair's_order": {"agree": 7, "disagree": 0, "too_close_to_tell": 3}, "mean_difference": 0.006, "mean_absolute_difference_as_percent_of_the_mean_size": 57.8, "mean_absolute_difference_in_changes_between_members_as_percent_of_their_mean_size": 57.7}, "HSE06+D3(BJ) against r²SCAN+rVV10": {"on_each_member's_sign": {"agree": 2, "disagree": 1}, "on_each_pair's_order": {"agree": 3, "disagree": 0}, "mean_difference": 0.08, "mean_absolute_difference_as_percent_of_the_mean_size": 43.2, "mean_absolute_difference_in_changes_between_members_as_percent_of_their_mean_size": 44.1}, "rev-vdW-DF2 against r²SCAN+rVV10": {"on_each_member's_sign": {"agree": 0, "disagree": 0, "too_close_to_tell": 3}, "on_each_pair's_order": {"agree": 2, "disagree": 0, "too_close_to_tell": 1}, "mean_difference": 0.117, "mean_absolute_difference_as_percent_of_the_mean_size": 159.1, "mean_absolute_difference_in_changes_between_members_as_percent_of_their_mean_size": 50.0}}}, {"quantity": "binding of the last atom, against a lone adatom, in eV", "methods_and_checks": ["Slab DFT in our DFT code, on the lowest flat and heaped clusters that a search with learned potentials and DFT found. Each semilocal method relaxed those, and any hybrid's or VASP's values are single points. A positive binding is a gain. One that breaks or much stretches a bond of the slab counts as reacted, and is used only where no other was found, or where most clusters react. A cluster is heaped if an atom sits on top of others, or stands over 1.2 Å above one and clearly further from the slab, so an upright one counts. Any other is called flat, and can be tilted, puckered or even three-dimensional. Either may be a saddle. This method missed our own marks against measurements. In r²SCAN+rVV10, dimers' binding on metals had a median error of 47% (0.09 eV; always guessing the measured median gives 34%), too strong in 6 of 14, with the right sign in 10 of 11 changes over 0.1 eV. Lone atoms' binding, nearly all on metals, had a median error of 26% (0.53 eV; always guessing the measured median gives 15%), too strong in 21 of 26, with the right sign in 48 of 62 changes over 0.1 eV. Whether the flat cluster of six is the lower gave the observed wetting in 50 of 59 pairs, and wrongly said 'wets' in 9 and 'does not wet' in 0, while guessing that metals alone are wetted gets 50. No nitride, silica or passivated face was among these. The search can miss a form's lowest cluster, and the slab, its mesh or a sheet's cell can be too small. A search of twice the effort from another seed, on 25 random pairs whose surface mostly stays intact, ended over 0.1 eV lower for 8 of 129 structures and as much higher for 1 (by at most 1.2 eV, or 11% of that one's binding against free atoms). It found 6 forms that the first hadn't, and missed 3. With a denser mesh (and a metal one layer thicker) or a wider sheet, the binding per atom of 12 clusters of four against free atoms moved by at most 0.09 eV (2%). Heaped less flat moved by at most 0.11 eV (10% of its mean size), but for one case whose new search missed the lowest heap, by 2.0 eV."], "members": [{"member": "2 atoms", "note": "Its own record lists doubts.", "r²SCAN+rVV10": -0.14, "PBEsol": -0.15, "HSE06+D3(BJ)": -0.09}, {"member": "3 atoms", "note": "Its flat form's atoms differ in height by 1.1 Å, so that form isn't a level layer. Its own record lists doubts.", "r²SCAN+rVV10": 0.24, "PBEsol": 0.06}, {"member": "4 atoms", "note": "Its flat form's atoms differ in height by 1.0 Å, so that form isn't a level layer. Its own record lists doubts.", "r²SCAN+rVV10": 0.28, "PBEsol": 0.25, "rev-vdW-DF2": -0.02}, {"member": "5 atoms", "note": "Its own record lists doubts.", "r²SCAN+rVV10": 0.02, "PBEsol": -0.45, "rev-vdW-DF2": -0.36}, {"member": "6 atoms", "note": "Its own record lists doubts.", "r²SCAN+rVV10": 0.49, "PBEsol": -0.02, "rev-vdW-DF2": 0.06}], "agreement": {"margin": 0.05, "all methods": {"on_each_member's_sign": {"agree": 2, "disagree": 0, "too_close_to_tell": 3}, "on_each_pair's_order": {"agree": 6, "disagree": 3, "too_close_to_tell": 1}}, "PBEsol against r²SCAN+rVV10": {"on_each_member's_sign": {"agree": 3, "disagree": 0, "too_close_to_tell": 2}, "on_each_pair's_order": {"agree": 6, "disagree": 3, "too_close_to_tell": 1}, "mean_difference": -0.24, "mean_absolute_difference_as_percent_of_the_mean_size": 102.6, "mean_absolute_difference_in_changes_between_members_as_percent_of_their_mean_size": 94.7}, "rev-vdW-DF2 against r²SCAN+rVV10": {"on_each_member's_sign": {"agree": 1, "disagree": 0, "too_close_to_tell": 2}, "on_each_pair's_order": {"agree": 3, "disagree": 0}, "mean_difference": -0.37, "mean_absolute_difference_as_percent_of_the_mean_size": 140.5, "mean_absolute_difference_in_changes_between_members_as_percent_of_their_mean_size": 27.7}}}, {"quantity": "energy per atom over the bulk metal, in eV", "methods_and_checks": ["Slab DFT in our DFT code, on the lowest flat and heaped clusters that a search with learned potentials and DFT found. Each semilocal method relaxed those, and any hybrid's or VASP's values are single points. A positive binding is a gain. One that breaks or much stretches a bond of the slab counts as reacted, and is used only where no other was found, or where most clusters react. A cluster is heaped if an atom sits on top of others, or stands over 1.2 Å above one and clearly further from the slab, so an upright one counts. Any other is called flat, and can be tilted, puckered or even three-dimensional. Either may be a saddle. This method missed our own marks against measurements. In r²SCAN+rVV10, dimers' binding on metals had a median error of 47% (0.09 eV; always guessing the measured median gives 34%), too strong in 6 of 14, with the right sign in 10 of 11 changes over 0.1 eV. Lone atoms' binding, nearly all on metals, had a median error of 26% (0.53 eV; always guessing the measured median gives 15%), too strong in 21 of 26, with the right sign in 48 of 62 changes over 0.1 eV. Whether the flat cluster of six is the lower gave the observed wetting in 50 of 59 pairs, and wrongly said 'wets' in 9 and 'does not wet' in 0, while guessing that metals alone are wetted gets 50. No nitride, silica or passivated face was among these. The search can miss a form's lowest cluster, and the slab, its mesh or a sheet's cell can be too small. A search of twice the effort from another seed, on 25 random pairs whose surface mostly stays intact, ended over 0.1 eV lower for 8 of 129 structures and as much higher for 1 (by at most 1.2 eV, or 11% of that one's binding against free atoms). It found 6 forms that the first hadn't, and missed 3. With a denser mesh (and a metal one layer thicker) or a wider sheet, the binding per atom of 12 clusters of four against free atoms moved by at most 0.09 eV (2%). Heaped less flat moved by at most 0.11 eV (10% of its mean size), but for one case whose new search missed the lowest heap, by 2.0 eV."], "members": [{"member": "2 atoms", "note": "Its own record lists doubts.", "r²SCAN+rVV10": 1.43, "PBEsol": 1.03}, {"member": "3 atoms", "note": "Its flat form's atoms differ in height by 1.1 Å, so that form isn't a level layer. Its own record lists doubts.", "r²SCAN+rVV10": 1.32, "PBEsol": 0.99, "rev-vdW-DF2": 0.9}, {"member": "4 atoms", "note": "Its flat form's atoms differ in height by 1.0 Å, so that form isn't a level layer. Its own record lists doubts.", "r²SCAN+rVV10": 1.26, "PBEsol": 0.92, "rev-vdW-DF2": 0.88}, {"member": "5 atoms", "note": "Its own record lists doubts.", "r²SCAN+rVV10": 1.28, "PBEsol": 1.02, "rev-vdW-DF2": 0.94}, {"member": "6 atoms", "note": "Its own record lists doubts.", "r²SCAN+rVV10": 1.21, "PBEsol": 1.01, "rev-vdW-DF2": 0.91}], "agreement": {"margin": 0.04, "all methods": {"on_each_member's_sign": {"agree": 5, "disagree": 0}, "on_each_pair's_order": {"agree": 1, "disagree": 1, "too_close_to_tell": 8}}, "PBEsol against r²SCAN+rVV10": {"on_each_member's_sign": {"agree": 5, "disagree": 0}, "on_each_pair's_order": {"agree": 2, "disagree": 1, "too_close_to_tell": 7}, "mean_difference": -0.306, "mean_absolute_difference_as_percent_of_the_mean_size": 23.5, "mean_absolute_difference_in_changes_between_members_as_percent_of_their_mean_size": 96.0}, "rev-vdW-DF2 against r²SCAN+rVV10": {"on_each_member's_sign": {"agree": 4, "disagree": 0}, "on_each_pair's_order": {"agree": 0, "disagree": 0, "too_close_to_tell": 6}, "mean_difference": -0.36, "mean_absolute_difference_as_percent_of_the_mean_size": 28.4, "mean_absolute_difference_in_changes_between_members_as_percent_of_their_mean_size": 114.3}}}]}